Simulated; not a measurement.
{"property": "ideal shear strength", "host": "AlN", "host_structure": "wurtzite", "load": "shear on (1 0 -1 0) along [-1 2 -1 0]", "guest": "Bi on 1 of 8 N sites", "cell": "Al8N7Bi", "series": ["The ideal strength of wurtzite AlN in shear on (1 0 -1 0) along [-1 2 -1 0], with a guest on 1 of 8 N sites", "The ideal strength of wurtzite AlN in shear on (1 0 -1 0) along [-1 2 -1 0], by its share of Bi on N sites"], "definition": "The crystal's (1 0 -1 0) planes, whose normal is z, are sheared evenly towards [-1 2 -1 0], which is x, with its atoms and the other five stresses relaxed. The guests form an ordered, neutral superlattice, whether or not so much would dissolve. Its planes of guests can set the peak, so a random solution's strength may be quite different. The ideal strength is the first peak of the true stress against the engineering strain, along a path that keeps the cell's periodicity and the symmetry that the load leaves. It is an upper bound for a crystal with no defects, and real ones usually fail far below it.", "method": "r²SCAN, PBEsol and RPBE each relaxed the crystal and followed its own path, in VASP 6.6.1 (a patched build), in a cell of 16 atoms with 576 k-points and Gaussian smearing of 0.1 eV. All values are from plane waves to 600 eV and the PAW datasets Al, N_GW_new and Bi_d_GW. Stresses were corrected for the basis's Pulay stress. An optimiser of ours relaxed whatever the load's symmetry leaves free, until what was left should change the stress by about 1% or 0.02 GPa, though a point, even the peak, can be some 6% high where the crystal is about to give way. The highest point was then nudged, within that symmetry, and relaxed again more tightly. A fall of under 2% or 0.1 GPa isn't counted as a peak. The peak is the highest calculated point, so its strain can be off by half a step, and its stress can be about 2% low. HSE06 is a single point at r²SCAN's peak, on 18 k-points. Its stress is the slope of its energy along that path, with r²SCAN's change to the finer mesh added, so it only estimates its own peak. The runs had no spin. With no load, the cell was also relaxed from a shake, which found nothing over 0.015 eV lower. It was then relaxed with each unlike bond of the guest pulled open by 1 Å, which found nothing over 0.01 eV lower. The pure host's path, on its own usual k-mesh, was tested near its highest stress, and further back if it was unstable there. The test took the phonons by finite displacements (Phonopy), at the 8 wavevectors of a supercell of 32 atoms with 64 k-points, and long waves in every direction from the elastic constants under that stress. It misses instabilities at other wavevectors, and any that has healed by that strain. Wavevectors are in the conventional cell's reciprocal vectors. Gaps are those on the k-mesh. There is no spin–orbit coupling, zero-point motion or temperature.", "known_errors": "Values of this sort haven't been checked against measurements. In a sample of cases, a finer k-mesh with less smearing moved most peaks by under 1%, but several metals' by up to 7%. Where a curve pauses, the mesh can also decide whether that pause counts as the first peak, and so change the value severalfold. Single points in a second code, our DFT code, on the same structures gave most peak stresses within 2%, and all over 1 GPa within 6%. Where PBEsol's peak was estimated in the same way as HSE06's, as a test, it missed that functional's own by 1% at the median, but by over 10% in a few cases. ", "peak_stress_GPa": {"r2SCAN": 8.86, "PBEsol": 8.15, "RPBE": 7.56, "HSE06": 8.72}, "agreement": "The methods span 1.3 GPa, or 16% of their mean size.", "strain_at_the_peak_percent": {"r2SCAN": 14.0, "PBEsol": 19.2, "RPBE": 14.9}, "how_the_path_ends": {"r2SCAN and RPBE": "The stress passes through a smooth peak. Followed on to a strain of 24.5%, it didn't climb clearly higher.", "PBEsol": "The stress passes through a smooth peak."}, "earlier_instability": "Whether a distortion that the path forbids sets in earlier wasn't tested. In r²SCAN, in the pure host, no tested phonon or long wave is clearly unstable at a strain of 21.0%, where the stress is 99% of its highest.", "pure_host_peak_stress_on_the_same_k_points_GPa": {"r2SCAN": 19.9, "PBEsol": 16.8, "RPBE": 18.0}, "change_from_the_pure_host_percent": {"r2SCAN": -55.5, "PBEsol": -51.5, "RPBE": -57.9}, "agreement_on_the_change": "The methods agree on the sign. They span 6.4 percentage points, or 12% of their mean size.", "unstrained_crystal": {"space_group": "P3m1 (156)", "conventional_cell_to_which_the_indices_refer_as_a_mean_over_the_supercell": {"r2SCAN": {"a_ang": 3.275, "c_ang": 5.259, "gamma": 120.0}, "PBEsol": {"a_ang": 3.275, "c_ang": 5.275, "gamma": 120.0}, "RPBE": {"a_ang": 3.318, "c_ang": 5.336, "gamma": 120.0}}, "volume_that_the_guest_adds_good_to_about_1_r2SCAN_ang3": 29.2, "structure_r2SCAN": {"cell_ang": [[0.0, 5.259, 0.0], [-3.275, 0.0, 5.672], [3.275, 0.0, 5.672]], "atoms_ang": ["Al -1.637 4.500 6.618", "Al -0.270 2.762 2.047", "N -0.112 4.622 1.955", "Al 1.637 5.334 6.627", "Al 0.270 2.762 7.719", "N 1.637 2.042 6.620", "N 0.112 4.622 7.628", "Al -0.008 5.334 3.777", "Al -1.637 2.762 4.415", "N -0.002 2.042 3.780", "N -1.637 4.622 4.598", "Al 0.008 5.334 9.449", "Al 1.637 2.703 4.727", "N 0.002 2.042 9.452", "N 1.637 4.702 4.727", "Bi -1.637 1.746 6.618"]}}, "path_r2SCAN": {"columns": ["strain_percent", "stress_GPa", "energy_meV_per_atom", "volume_change_percent", "strain_along_z_percent", "the_Al–N_bond_that_stretches_most_ang", "gap_eV"], "rows": ["0.0 | 0.0 | 0.0 | 0.0 | 0.0 | 2.006 | 0.93", "1.4 | 1.21 | 0.6 | 0.0 | 0.0 | 2.014 | 0.87", "3.5 | 3.0 | 4.0 | 0.0 | 0.1 | 2.027 | 0.78", "7.0 | 5.74 | 15.8 | -0.1 | 0.4 | 2.053 | 0.66", "10.5 | 7.89 | 34.3 | -0.2 | 1.0 | 2.092 | 0.62", "12.2 | 8.57 | 45.4 | -0.3 | 1.4 | 2.118 | 0.68", "14.0 | 8.86 | 57.1 | -0.4 | 1.8 | 2.149 | 0.81", "15.5 | 8.86 | 67.3 | -0.4 | 2.2 | 2.194 | 0.98", "17.5 | 8.81 | 80.7 | -0.4 | 2.6 | 2.263 | 1.18"]}, "path_PBEsol_strain_percent_and_stress_GPa": "0.0 0.0; 1.4 1.06; 3.5 2.61; 7.0 4.96; 10.5 6.72; 14.0 7.55; 17.5 7.97; 19.2 8.15; 20.1 7.99", "path_RPBE_strain_percent_and_stress_GPa": "0.0 0.0; 1.4 1.05; 3.5 2.61; 7.0 4.96; 10.5 6.74; 12.2 7.28; 14.0 7.55; 14.9 7.56; 15.8 7.55", "at_the_highest_stress_r2SCAN": {"space_group": "P1 (1)", "stresses_xx_yy_zz_yz_xz_xy_GPa_tension_positive": [0.0, 0.0, 0.01, 0.0, 8.86, 0.0], "bonds_in_the_cell_with_their_lengths_unstrained_and_here_ang": ["1 Al–N: 2.01 to 2.15", "1 Al–N: 2.02 to 2.15", "1 Al–N: 2.00 to 2.09", "1 Al–N: 2.01 to 2.08", "1 Al–N: 1.96 to 2.01", "1 Al–N: 2.00 to 2.05", "1 Al–N: 1.96 to 2.00", "18 more sets", "1 Al–N: 1.96 to 1.91", "1 Al–N: 2.01 to 1.95", "1 Al–N: 2.02 to 1.93"], "structure": {"cell_ang": [[0.054, 5.224, 0.0], [-2.433, -0.02, 5.774], [4.022, -0.02, 5.774]], "atoms_ang": ["Al -0.597 4.478 6.683", "Al 0.116 2.686 2.010", "N 0.220 4.573 1.960", "Al 2.622 5.271 6.777", "Al 1.403 2.741 7.958", "N 2.691 1.995 6.784", "N 1.204 4.577 7.857", "Al 0.533 5.283 3.799", "Al -1.065 2.730 4.471", "N 0.519 2.002 3.715", "N -1.036 4.581 4.678", "Al 1.335 5.254 9.655", "Al 2.195 2.668 4.883", "N 1.312 1.985 9.674", "N 2.214 4.648 4.870", "Bi -0.362 1.747 6.603"]}}, "gaps_there_on_HSE06's_mesh_eV": {"HSE06": 1.19, "r2SCAN": 0.81}, "run_times": ["r²SCAN relaxation of the crystal, in VASP, 2 runs (4 atoms): 35 to 196 s each on 16 vCPUs (AMD EPYC).", "r²SCAN relaxations of the crystal with its guest, in VASP (16 atoms): 953 s on 32 vCPUs (Intel Xeon).", "r²SCAN relaxation of the crystal, in VASP, 2 runs (16 atoms): 834 to 1,867 s each on 32 vCPUs (Intel Xeon).", "r²SCAN relaxations along the path, in VASP, 8 runs (16 atoms): 1,270 to 6,817 s each on 32 vCPUs (AMD EPYC, Intel Xeon).", "r²SCAN relaxations along the path, in VASP, 4 runs (4 atoms): 451 to 1,229 s each on 16 vCPUs (AMD EPYC, Intel Xeon).", "r²SCAN phonons and stiffness of the unstrained crystal, in VASP (32 atoms): 849 s on 32 vCPUs (AMD EPYC).", "r²SCAN phonons and stiffness of the strained crystal, in VASP (32 atoms): 3,470 s on 32 vCPUs (AMD EPYC).", "HSE06 single point at the peak, in VASP (16 atoms): 578 s on 32 vCPUs (Intel Xeon).", "r²SCAN single point at the peak, in VASP (16 atoms): 39 s on 32 vCPUs (AMD EPYC).", "PBEsol relaxation of the crystal, in VASP (16 atoms): 252 s on 32 vCPUs (AMD EPYC).", "PBEsol relaxations along the path, in VASP, 3 runs (16 atoms): 1,280 to 3,829 s each on 32 vCPUs (AMD EPYC).", "PBEsol relaxation of the crystal, in VASP (4 atoms): 33 s on 16 vCPUs (AMD EPYC).", "PBEsol relaxations along the path, in VASP (4 atoms): 653 s on 16 vCPUs (AMD EPYC).", "RPBE relaxation of the crystal, in VASP (16 atoms): 256 s on 32 vCPUs (AMD EPYC).", "RPBE relaxations along the path, in VASP, 6 runs (16 atoms): 1,229 to 6,341 s each on 32 vCPUs (AMD EPYC, Intel Xeon).", "RPBE relaxation of the crystal, in VASP (4 atoms): 41 s on 16 vCPUs (Intel Xeon).", "RPBE relaxations along the path, in VASP (4 atoms): 674 s on 16 vCPUs (AMD EPYC)."]}